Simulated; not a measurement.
{"formula": "LaNiAl9", "space_group": "P6_3/mmc", "property": "Bader charges", "method": {"name": "r²SCAN, with Bader's analysis of the density", "program": "our DFT code", "known_error": "In our tests on over 100 crystals, our DFT code's and VASP's mean charges of an element differed by 0.01 e in the median, and by about 0.3 e at most, in perchlorates, where our DFT code's match a calculation with all the electrons."}, "notes": ["Sites are numbered by element in the order of the structure's list, and are given only where an element's atoms differ by 0.05 e or more.", "A Bader charge is not an oxidation state: in a salt it's usually smaller, and in an alloy it also counts how the atoms share the space.", "Our own script averages the atoms' charges, and gives any maximum of the density on a bond between two like atoms of a non-metal or metalloid to those atoms.", "Electrons between the atoms, as in an electride, count as an atom's unless the density has a maximum there."], "structure": {"cell": {"a": 7.457, "c": 8.041}, "sites": [["La", "2b", 0, 0, 0.25], ["Ni", "2c", "1/3", "2/3", 0.25], ["Al", "6h", 0.5246, 0.0492, 0.25], ["Al", "12k", 0.2093, 0.4186, 0.0159]], "relaxed_in": "r²SCAN", "starting_structure": "a guess, made by putting other elements into another crystal's structure, and relaxing or resizing it with learned potentials"}, "values": {"mean_charges_e": {"La": 1.33, "Ni": -4.19, "Al": 0.32}, "charges_of_unlike_sites_e": {"Al1": 0.37, "Al2": 0.29}, "mean_basin_volumes_Å3": {"La": 23.7, "Ni": 29.5, "Al": 15.6}}, "ground_state": {"method": "r²SCAN", "program": "our DFT code", "energy_above_hull_meV_per_atom": 17, "magnetic_order": "none"}, "run_times": {"this_property": ["Our DFT code, r²SCAN single point with Bader charges (22 atoms, 294 k-points): 25 s on 16 vCPUs (AMD EPYC)."]}}